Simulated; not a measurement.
{"reaction": "RuOF4 + NH3 → Ru(NH2)(OH)F4", "what": "Addition in the gas: the H–NH2 bond of NH3 adds across Ru=O, with NH2 going to Ru.", "about": "One reaction of two uncharged molecules in the gas. The first is a precursor for atomic layer or chemical vapour deposition, a fragment of one or the product of its earlier exchanges, and the other a co-reactant, etchant, by-product or radical that it may meet. Such reactions run where doses overlap, and are only analogues of those on a surface. The reaction was listed by rule, so the same pair may react faster in another way, and its molecules may never have been made. Each is taken as a monomer, though some, such as BH3 and many of Al's, dimerise. Formulas show which atoms are joined, and no multiple bonds.", "method": {"program": "PySCF 2.15.1, in Gaussian basis sets with density fitting. Elements beyond Kr have scalar-relativistic core potentials, and lighter ones no relativity.", "search": "The learned potential OrbMol-v2 searched each molecule's shapes, conformers and spins. It sought the path from random guesses with the bonds half made, and by drawing the free molecules together, and followed each saddle down on both sides. Isomers of one complex are taken to interconvert freely.", "structures": "The lowest few forms of each molecule and the lowest path's saddles were relaxed in ωB97X-D3(BJ), in def2-TZVP with def2-SVP on C and H. So were that path's intermediates, and the reactants' complex and the deepest one where the potential binds them by over 34 kJ/mol, in one whole spin. That functional also gave the harmonic vibrations (by finite differences), the dipoles, the Mayer bond orders and the Hirshfeld charges, whose free atoms are spherical, spin-restricted Hartree–Fock ones.", "energies": "Single points on those structures in def2-TZVPD, with no counterpoise correction. ωB97M-V is the main method, and each molecule has the spin that is lowest in it. Open shells are unrestricted, and so is a singlet saddle, pair's complex or molecule with a partly filled d shell, where ωB97X-D3(BJ) finds that lower. Those states were tested for stability only in that functional, from which the others start. The d⁰ molecules of Cr, Ru and Os were tested too, unless a doubt says otherwise, but are taken as open shells only where all four functionals prefer that by 8 kJ/mol or more, since exact exchange favours it. Other singlet molecules are restricted and untested. r²SCAN has no exact exchange, and usually puts barriers too low. Spin–orbit coupling is left out, but for the levels of free O, OH and halogen atoms, which are from separate first-order PBE0 runs in our DFT code.", "thermal_terms": "Ideal gases at 1 bar, of rigid rotors with unscaled harmonic vibrations, each in one conformer. The entropy of modes under about 100 cm⁻¹ is damped by Grimme's formula. All the methods share these terms.", "rates": "Transition-state theory from the free reactants over each saddle, with Eckart's tunnelling. That is in series with their meeting, as hard spheres 5 Å across, and with the products' parting, by detailed balance with such a meeting (or for a single product, with its falling apart at kT/h). They're forward rates, in the limit of high pressure, with any complex in a steady state. An error of 10 kJ/mol changes one eightfold at 300 °C. The shared entropies' error can be tenfold too, and isn't in the spread."}, "known_errors": ["Against measurements on small molecules, ωB97M-V missed three of our five marks. Its reaction enthalpies are off by 7 kJ/mol on average (8%) in 27 cases with no transition metal, which passed, and by 20 (24%) in 14 with one, which missed. Its 16 rates of abstraction are off threefold on average, which passed. Its 12 other rates are off twentyfold, and their changes between like cases by 106%, which missed. The worst are its only two of transition metals: Ti(NMe2)4 with NH3 is ten million times too slow, for no known reason, and Fe(CO)4 with H2, which changes spin, 20,000 times too fast. Its 20 activation energies are off by 7 kJ/mol (42%), which missed. In that order CCSD(T), which lacks that Ti case, is off by 6%, 16%, elevenfold, eightfold and 21%. Four more cases have no calculated rate. Nearly all the rates are of silanes and germanes, and none is of Mo, W, Ru, Rh or Ir, nor of an exchange between centres, a silylation, an addition to an oxo or a transfer of O.", "In 47 random cases with a rate, most of them small, a separate search from other random starts gave one over ten times higher in 1 (2%), by 300,000 times, and over ten times lower in 2.", "DFT refines only the potential's lowest saddle for a stage, unless that fails. "], "molecules": {"RuOF4": {"spin": "singlet", "other_spins_over_it_kJ_mol": {"triplet": {"ωB97M-V": 39.7, "PW6B95-D3(BJ)": 29.9, "PBE0-D3(BJ)": 22.1, "r²SCAN-D4": 12.0}}, "charges_e": ["Ru +1.00"], "dipole_D": 2.36, "symmetry_number": 4}, "NH3": {"spin": "singlet", "reacting_bonds": ["H–N 1.01 Å, order 1.00"], "dipole_D": 1.7, "symmetry_number": 3}, "Ru(NH2)(OH)F4": {"search": "This form is from a further search, which made its ligands change places. It's 6 kJ/mol under the first search's in ωB97M-V, from which the path was sought.", "spin": "triplet", "reacting_bonds": ["Ru–N 2.08 Å, order 0.56", "H–O 0.97 Å, order 0.93"], "charges_e": ["Ru +0.88"], "dipole_D": 4.53, "symmetry_number": 1}}, "the_parted_bond_in_the_product": "H–N 4.36 Å, order 0.00", "reaction_enthalpy_at_298_K_kJ_mol": {"ωB97M-V": -27.3, "PW6B95-D3(BJ)": -24.9, "PBE0-D3(BJ)": -39.8, "r²SCAN-D4": -47.1, "range": "22.2 kJ/mol, 64% of their mean size", "signs": "agree"}, "of_which_zero_point_kJ_mol": -3.1, "reaction_entropy_at_298_K_J_mol_K": -105.2, "ωB97M-V_reaction_free_energy_at_1_bar_kJ_mol": {"100 °C": 12.1, "200 °C": 22.6, "300 °C": 32.6, "400 °C": 42.4}, "paths": [{"whole_spin": "singlet", "tries": 192, "path": "The lowest found. A lower one may exist.", "stages": [{"saddle_between": "the reactants' complex and the product, by descents in DFT", "imaginary_mode_cm-1": "1063i", "enthalpy_over_the_free_reactants_at_298_K_kJ_mol": {"ωB97M-V": 154.5, "PW6B95-D3(BJ)": 137.1, "PBE0-D3(BJ)": 121.1, "r²SCAN-D4": 92.4, "range": "62.1 kJ/mol, 49% of their mean size", "signs": "agree"}, "of_which_zero_point_kJ_mol": -3.6, "entropy_at_298_K_J_mol_K": -142.9, "parting": ["H–N 1.51 Å, order 0.25"], "forming": ["Ru–N 2.03 Å, order 0.88", "H–O 1.10 Å, order 0.66"], "charge_on_the_first_reactants_atoms_e": -0.1, "spin_on_them": -0.02, "structure_Å": "Ru 0.00 0.00 0.00; F 1.49 -0.09 1.08; F -0.91 0.07 1.58; F 1.19 -0.18 -1.37; F -0.07 1.85 -0.22; O -1.44 -0.26 -0.99; N -0.27 -2.01 -0.02; H 0.55 -2.48 -0.41; H -1.34 -1.35 -0.84; H -0.41 -2.36 0.93"}], "lowest_complexes_found": [{"what": "the reactants' complex", "enthalpy_over_the_free_reactants_at_298_K_kJ_mol": {"ωB97M-V": -86.7, "PW6B95-D3(BJ)": -86.8, "PBE0-D3(BJ)": -88.7, "r²SCAN-D4": -98.7, "range": "12.0 kJ/mol, 13% of their mean size", "signs": "agree"}, "entropy_at_298_K_J_mol_K": -139.9, "parting": ["H–N 1.02 Å, order 0.96"], "forming": ["Ru–N 2.14 Å, order 0.59", "H–O 2.52 Å, order 0.00"], "charge_on_the_first_reactants_atoms_e": -0.32}]}, {"whole_spin": "triplet", "tries": 192, "path": "The lowest found. A lower one may exist.", "stages": [{"saddle_between": "the reactants' complex and the product, by descents in DFT", "imaginary_mode_cm-1": "1888i", "enthalpy_over_the_free_reactants_at_298_K_kJ_mol": {"ωB97M-V": 97.4, "PW6B95-D3(BJ)": 91.9, "PBE0-D3(BJ)": 75.7, "r²SCAN-D4": 67.6, "range": "29.8 kJ/mol, 36% of their mean size", "signs": "agree"}, "of_which_zero_point_kJ_mol": -10.6, "entropy_at_298_K_J_mol_K": -130.0, "parting": ["H–N 1.37 Å, order 0.39"], "forming": ["Ru–N 2.08 Å, order 0.67", "H–O 1.12 Å, order 0.58"], "other_bonds_between_the_two": ["O–N 2.16 Å, order 0.15"], "charge_on_the_first_reactants_atoms_e": -0.31, "spin_on_them": 2.43, "structure_Å": "Ru 0.00 0.00 0.00; F -1.04 1.07 -1.07; F 0.38 1.47 1.05; F -1.30 -0.61 1.13; F -0.24 -1.38 -1.20; O 1.54 -0.90 0.72; N 1.78 0.40 -0.99; H 2.25 -0.46 -0.03; H 2.24 1.30 -0.85; H 1.96 -0.03 -1.89"}]}], "rates": {"whole_spin": "triplet", "°C": [100, 200, 300, 400], "log10_rate_constant_cm3_per_molecule_and_s": {"ωB97M-V": [-25.3, -22.9, -21.1, -19.7], "PW6B95-D3(BJ)": [-24.6, -22.3, -20.6, -19.3], "PBE0-D3(BJ)": [-22.4, -20.5, -19.1, -18.1], "r²SCAN-D4": [-21.3, -19.7, -18.4, -17.4], "range": [4.0, 3.2, 2.7, 2.3]}, "ωB97M-V_log10_chance_per_collision": [-16.0, -13.7, -11.9, -10.6], "ωB97M-V_limited_at_300_°C_by": "a saddle", "ωB97M-V_tunnelling_factor_at_the_highest_saddle": [33.0, 5.9, 3.0, 2.2]}, "doubts": ["A single product has to lose its energy in collisions, so at a reactor's low pressure the rate can be far lower, or the product may fall apart in another way.", "Some of these results are doubtful; see the notes after them."], "notes_on_the_results": {"doubts": ["Ru(NH2)(OH)F4 mixes spins (⟨S²⟩ is 2.94 in ωB97M-V, for 2), so one determinant describes it poorly, and nothing was projected out.", "The singlet saddle mixes spins (⟨S²⟩ is 1.02 in ωB97M-V, for 0), so one determinant describes it poorly, and nothing was projected out.", "The triplet saddle mixes spins (⟨S²⟩ is 2.98 in ωB97M-V, for 2), so one determinant describes it poorly, and nothing was projected out.", "The rate is the triplet path's, which the reactants in their lowest spins can reach only by a change of spin. That crossing wasn't calculated, and can make it far slower.", "The singlet path, which the reactants enter with no crossing, gives a log10 rate constant of -27.5 at 300 °C in ωB97M-V, which is what would remain if they never crossed on the way in."]}, "run_times": ["search over shapes, conformers and spins, with the learned potential OrbMol-v2, 3 runs (4 to 10 atoms): 12 to 54 s each on 4 vCPUs (AMD EPYC, Intel Xeon).", "ωB97X-D3(BJ) relaxations and vibrations, and single points in four functionals, in PySCF, 2 runs (6 to 10 atoms): 1,941 to 3,253 s each on 16 vCPUs (AMD EPYC).", "ωB97X-D3(BJ) relaxations and vibrations, and single points in four functionals, in PySCF (4 atoms): 16 s on 4 vCPUs (AMD EPYC).", "ωB97X-D3(BJ) relaxations and vibrations, and single points in four functionals, in PySCF (10 atoms): 4,574 s on 8 vCPUs (Intel Xeon).", "search for a reaction's path, with the learned potential OrbMol-v2, 4 runs (10 atoms): 150 to 391 s each on 16 vCPUs (AMD EPYC, Intel Xeon).", "ωB97X-D3(BJ) saddle search and vibrations, and single points in four functionals, in PySCF, 2 runs (10 atoms): 3,468 to 4,839 s each on 8 vCPUs (AMD EPYC, Intel Xeon).", "ωB97X-D3(BJ) relaxation of a complex, its vibrations, and single points in four functionals, in PySCF (10 atoms): 726 s on 8 vCPUs (AMD EPYC).", "search for forms with the ligands in other places, with the learned potential OrbMol-v2 (10 atoms): 29 s on 4 vCPUs (AMD EPYC)."]}